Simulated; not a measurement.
{"property": "segregation of a dopant, solute or vacancy to a planar fault", "host": "BAs", "host_structure": "zinc-blende", "fault": "coherent twin boundary on (1 1 1)", "guest": "a vacancy of As, at a charge of +1", "series": ["Guests on sites of As at the coherent twin boundary on (1 1 1) in zinc-blende BAs"], "definition": "A segregation energy is that of the cell with the guest at a site, less that with it at the reference, 7.3 Å from the fault's middle. A negative one means that the fault binds the guest. The twin is a rotated one, which keeps the crystal's polarity. The cell has a uniform background of opposite charge, and no free carriers. The record is for this charge alone, which needn't be the stable one. The fault is polar: in r²SCAN an electron's potential energy steps by −0.027 eV across it, as the height rises towards the cation face. So a positive guest lies 0.027 eV higher anywhere above the fault, until free carriers screen the step. Its energies are shifted to count from the crystal on the other side, with the repeated cell's own field taken out. Every method takes r²SCAN's step, so they agree more than they otherwise would. ", "method": "r²SCAN in VASP 6.6.1, with plane waves and PAW, in a fixed periodic cell of 288 sites, in which the faults lie 17 Å apart and the guest 11.7 Å from its images. The learned potential PET-MAD, which knows no charge, relaxed 18 starts, with the guest or its neighbours pushed off each site. r²SCAN relaxed every atom, from each ideal site, shaken and without symmetry. It took the PAW files As and B, and our own optimiser moved the atoms. Any Bader charges are critic2's, on VASP's grid, and any moments are within the PAW spheres. The plane waves had a cutoff of 400 eV, with Gaussian smearing of 0.01 eV, and energies are taken to zero width. The k-mesh was 2×2×1, shifted off Γ. Each final structure was run with and without spin, unless it had closed shells and a gap of over 0.4 eV, and the lower state kept. HSE06 and PBEsol repeated the main sites as single points on r²SCAN's structures, at 400 and 400 eV. The structures were scaled by 0.998 for PBEsol, which brings the pure host to that functional's own volume. HSE06 began from r²SCAN's spin, at the one k-point (¼, ¼, ¼) and with a coarser grid for the orbitals, and its energies add r²SCAN's change from those to its own mesh and grid. There is no spin–orbit coupling, and no vibration or temperature. Neighbours are listed out to 2.53 Å, or to 1.22 times the nearest one's distance if that is more. The clean fault's and the perfect crystal's values are from smaller cells, with their own meshes and cutoffs. VASP's warning BRMIX is harmless where it comes from starting a charged cell with neutral atoms' densities.", "known_errors": "No segregation energy has been checked against a measurement. Wider or longer cells moved ten guests' energies by 0.003 eV (3%) on average, and at most by 0.019. A search with about three times the starts, and harder shakes, changed one of 32 cases drawn at random by over 0.01 eV: an interstitial H, by 0.08. None of those guests had a lone pair. Any checks and tests that are quoted were made in another program, our DFT code, on like cells. On 33 cases in semiconductors, the two programs' segregation energies differed on average by 0.005 eV (2%) in r²SCAN and 0.004 (2%) in HSE06, and at most by 0.04 of 1.5 eV.", "segregation_energy_on_the_site_nearest_the_fault's_middle_eV": {"r2SCAN": 0.077, "HSE06": 0.08, "PBEsol": 0.091}, "agreement": "The methods agree on the sign. They span 0.014, or 17% of their mean size.", "lowest_site_near_the_fault": {"height_ang": -4.5, "segregation_energy_eV": {"r2SCAN": 0.004, "HSE06": 0.005, "PBEsol": 0.006}}, "sites": [{"height_ang": 1.05, "segregation_energy_eV": {"r2SCAN": 0.077, "HSE06": 0.08, "PBEsol": 0.091}, "r2SCAN": {"without_the_guest": {"stacking": "hexagonal", "neighbours_ang": "3 B at 2.074, 1 B at 2.094"}, "neighbours_ang": "3 B at 2.221, 1 B at 2.242", "gap_on_a_mesh_that_misses_the_band_edges_eV": 0.73}}, {"height_ang": -1.74, "segregation_energy_eV": {"r2SCAN": 0.007, "HSE06": 0.015, "PBEsol": 0.023}, "r2SCAN": {"without_the_guest": {"stacking": "cubic", "neighbours_ang": "4 B at 2.073"}, "neighbours_ang": "3 B at 2.221, 1 B at 2.252", "gap_on_a_mesh_that_misses_the_band_edges_eV": 0.71}}, {"height_ang": 3.81, "segregation_energy_eV": {"r2SCAN": 0.098}, "r2SCAN": {"without_the_guest": {"stacking": "cubic", "neighbours_ang": "4 B at 2.071"}, "neighbours_ang": "1 B at 2.178, 2 B at 2.226, 1 B at 2.229", "gap_on_a_mesh_that_misses_the_band_edges_eV": 0.74}}, {"height_ang": -4.5, "segregation_energy_eV": {"r2SCAN": 0.004, "HSE06": 0.005, "PBEsol": 0.006}, "r2SCAN": {"without_the_guest": {"stacking": "cubic", "neighbours_ang": "4 B at 2.073"}, "neighbours_ang": "4 B at 2.223", "gap_on_a_mesh_that_misses_the_band_edges_eV": 0.78}}, {"height_ang": 6.57, "segregation_energy_eV": {"r2SCAN": 0.04}, "r2SCAN": {"without_the_guest": {"stacking": "cubic", "neighbours_ang": "4 B at 2.073"}, "neighbours_ang": "1 B at 2.218, 3 B at 2.224", "gap_on_a_mesh_that_misses_the_band_edges_eV": 0.77}}, {"height_ang": -7.26, "role": "the reference", "stands_at_eV": 0.0, "r2SCAN": {"without_the_guest": {"stacking": "cubic", "neighbours_ang": "4 B at 2.073"}, "neighbours_ang": "4 B at 2.223", "gap_on_a_mesh_that_misses_the_band_edges_eV": 0.78}}], "clean_fault_r2SCAN": {"energy_mJ_per_m2": 15.7, "expansion_along_the_normal_ang": 0.021, "volume_for_each_site_ang3": 13.73}, "perfect_crystal_r2SCAN": {"space_group": "F-43m (216)", "unstrained_cell_to_which_the_indices_refer": {"a_ang": 4.787, "b_ang": 4.787, "c_ang": 4.787, "alpha": 90.0, "beta": 90.0, "gamma": 90.0}, "bulk_modulus_at_fixed_shape_and_sites_GPa": 142, "unstrained_gap_on_its_own_denser_mesh_eV": 1.4}, "structures_r2SCAN": {"about": "The atoms are those nearest the guest, in Å from it, with z along the fault's normal.", "cell_ang": [[10.154, -5.862, 0.0], [0.0, 11.725, 0.0], [0.0, 0.0, 33.204]], "at_a_height_of_1.05_ang": ["B 1.811 1.046 0.746", "B -0.001 -2.093 0.746", "B -1.814 1.046 0.746", "B -0.001 0.000 -2.242", "As 1.669 2.923 -0.010", "As 3.366 -0.016 -0.010", "As 1.696 -2.908 -0.010", "As -1.671 2.923 -0.010", "As -1.698 -2.909 -0.010", "As -3.368 -0.016 -0.010", "As 1.673 0.966 2.762", "As -0.001 -1.934 2.762", "As -1.676 0.966 2.763", "As 1.695 0.979 -2.761", "As -0.002 -1.958 -2.762", "As -1.698 0.979 -2.761"], "at_the_reference": ["B 0.000 0.000 -2.222", "B -1.814 -1.049 0.743", "B 0.001 2.095 0.743", "B 1.815 -1.049 0.743", "As 1.694 0.978 -2.740", "As 0.000 -1.957 -2.741", "As -3.367 0.012 -0.009", "As -1.695 0.979 -2.740", "As -1.695 2.910 -0.009", "As 1.695 2.910 -0.009", "As 3.368 0.012 -0.009", "As -1.672 -0.966 2.759", "As -1.673 -2.924 -0.010", "As 1.673 -0.966 2.759", "As 0.000 1.931 2.760", "As 1.673 -2.924 -0.010"]}, "run_times": ["r²SCAN relaxation of the perfect crystal, in VASP (2 atoms): 78 s on 16 vCPUs (AMD EPYC).", "r²SCAN relaxation of a fault, with single points of it and of the perfect crystal, in VASP, 2 runs (24 to 52 atoms): 210 to 814 s each on 32 vCPUs (AMD EPYC).", "a search of a guest's sites and forms on the learned potential PET-MAD (288 atoms): 86 s on 16 vCPUs (AMD EPYC).", "r²SCAN runs of the wide cell without a guest, in VASP, 2 runs (288 atoms): 798 to 4,587 s each on 32 vCPUs (Intel Xeon).", "r²SCAN relaxation and single point of a guest at one site, in VASP, 6 runs (287 atoms): 2,766 to 5,818 s each on 32 vCPUs (AMD EPYC, Intel Xeon).", "HSE06 single points on r²SCAN's structures, in VASP, 4 runs (287 atoms): 3,868 to 4,360 s each on 32 vCPUs (AMD EPYC, Intel Xeon).", "PBEsol search for the perfect crystal's volume, in VASP (2 atoms): 12 s on 16 vCPUs (AMD EPYC).", "PBEsol single points on r²SCAN's structures, in VASP, 4 runs (287 atoms): 425 to 750 s each on 32 vCPUs (AMD EPYC, Intel Xeon)."]}